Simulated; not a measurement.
{"reaction": "Co(CH2CHCH2)(CO)3 + (CH3)3CNH2 → Co((CH3)3CNH)(CO)3 + CH3CHCH2", "what": "Protolysis in the gas: the (CH3)3CNH of (CH3)3CNH2 takes the place of CH2CHCH2 on Co, and that leaves with its H.", "abbreviations": {"CH2CHCH2": "allyl"}, "about": "One reaction of two uncharged molecules in the gas. The first is a precursor for atomic layer or chemical vapour deposition, a fragment of one or the product of its earlier exchanges, and the other a co-reactant, etchant, by-product or radical that it may meet. Such reactions run where doses overlap, and are only analogues of those on a surface. The reaction was listed by rule, so the same pair may react faster in another way, and its molecules may never have been made. Each is taken as a monomer, though some, such as BH3 and many of Al's, dimerise. Formulas show which atoms are joined, and no multiple bonds.", "method": {"program": "PySCF 2.15.1, in Gaussian basis sets with density fitting. Elements beyond Kr have scalar-relativistic core potentials, and lighter ones no relativity.", "search": "The learned potential OrbMol-v2 searched each molecule's shapes, conformers and spins. It sought the path from random guesses with the bonds half made, and by drawing the free molecules together, and followed each saddle down on both sides. Isomers of one complex are taken to interconvert freely.", "structures": "The lowest few forms of each molecule and the lowest path's saddles were relaxed in ωB97X-D3(BJ), in def2-TZVP with def2-SVP on C and H. So were that path's intermediates, and the reactants' complex and the deepest one where the potential binds them by over 34 kJ/mol, in one whole spin. That functional also gave the harmonic vibrations (by finite differences), the dipoles, the Mayer bond orders and the Hirshfeld charges, whose free atoms are spherical, spin-restricted Hartree–Fock ones. A structure that is marked as repeated is ωB97X-V's instead, as are its vibrations.", "energies": "Single points on those structures in def2-TZVPD, with no counterpoise correction. ωB97M-V is the main method, and each molecule has the spin that is lowest in it. Open shells are unrestricted, and so is a singlet saddle, pair's complex or molecule with a partly filled d shell, where ωB97X-D3(BJ) finds that lower. Those states were tested for stability only in that functional, from which the others start. The d⁰ molecules of Cr, Ru and Os were tested too, unless a doubt says otherwise, but are taken as open shells only where all four functionals prefer that by 8 kJ/mol or more, since exact exchange favours it. Other singlet molecules are restricted and untested. r²SCAN has no exact exchange, and usually puts barriers too low. Spin–orbit coupling is left out, but for the levels of free O, OH and halogen atoms, which are from separate first-order PBE0 runs in our DFT code.", "thermal_terms": "Ideal gases at 1 bar, of rigid rotors with unscaled harmonic vibrations, each in one conformer. The entropy of modes under about 100 cm⁻¹ is damped by Grimme's formula. All the methods share these terms.", "rates": "Transition-state theory from the free reactants over each saddle, with Eckart's tunnelling. That is in series with their meeting, as hard spheres 5 Å across, and with the products' parting, by detailed balance with such a meeting (or for a single product, with its falling apart at kT/h). They're forward rates, in the limit of high pressure, with any complex in a steady state. An error of 10 kJ/mol changes one eightfold at 300 °C. The shared entropies' error can be tenfold too, and isn't in the spread."}, "known_errors": ["Against measurements on small molecules, ωB97M-V missed three of our five marks. Its reaction enthalpies are off by 7 kJ/mol on average (8%) in 27 cases with no transition metal, which passed, and by 20 (24%) in 14 with one, which missed. Its 16 rates of abstraction are off threefold on average, which passed. Its 12 other rates are off twentyfold, and their changes between like cases by 106%, which missed. The worst are its only two of transition metals: Ti(NMe2)4 with NH3 is ten million times too slow, for no known reason, and Fe(CO)4 with H2, which changes spin, 20,000 times too fast. Its 20 activation energies are off by 7 kJ/mol (42%), which missed. In that order CCSD(T), which lacks that Ti case, is off by 6%, 16%, elevenfold, eightfold and 21%. Four more cases have no calculated rate. Nearly all the rates are of silanes and germanes, and none is of Mo, W, Ru, Rh or Ir, nor of an exchange between centres, a silylation, an addition to an oxo or a transfer of O.", "In 47 random cases with a rate, most of them small, a separate search from other random starts gave one over ten times higher in 1 (2%), by 300,000 times, and over ten times lower in 2.", "DFT refines only the potential's lowest saddle for a stage, unless that fails. "], "molecules": {"Co(CH2CHCH2)(CO)3": {"spin": "singlet", "reacting_bonds": ["Co–C 1.99 Å, order 0.48; summed over that group's 3 donor atoms, 1.93"], "charges_e": ["Co -0.02"], "dipole_D": 1.75, "symmetry_number": 1}, "(CH3)3CNH2": {"spin": "singlet", "reacting_bonds": ["H–N 1.02 Å, order 0.99"], "dipole_D": 1.29, "symmetry_number": 1}, "Co((CH3)3CNH)(CO)3": {"spin": "triplet", "other_spins_over_it_kJ_mol": {"singlet": {"ωB97M-V": 26.3, "PW6B95-D3(BJ)": 20.3, "PBE0-D3(BJ)": 18.6, "r²SCAN-D4": -15.9}}, "reacting_bonds": ["Co–N 1.85 Å, order 0.88"], "charges_e": ["Co +0.06"], "dipole_D": 0.27, "symmetry_number": 1}, "CH3CHCH2": {"spin": "singlet", "reacting_bonds": ["H–C 1.10 Å, order 0.96"], "dipole_D": 0.39, "symmetry_number": 1}}, "reaction_enthalpy_at_298_K_kJ_mol": {"ωB97M-V": 51.0, "PW6B95-D3(BJ)": 49.7, "PBE0-D3(BJ)": 57.8, "r²SCAN-D4": 93.1, "range": "43.4 kJ/mol, 69% of their mean size", "signs": "agree"}, "of_which_zero_point_kJ_mol": -14.1, "reaction_entropy_at_298_K_J_mol_K": 45.8, "ωB97M-V_reaction_free_energy_at_1_bar_kJ_mol": {"100 °C": 34.7, "200 °C": 31.3, "300 °C": 28.0, "400 °C": 24.8}, "paths": [{"whole_spin": "singlet", "tries": 344, "path": "The lowest found. A lower one may exist.", "stages": [{"saddle_between": "the reactants' complex and the products' complex, by descents on the potential, whose saddle is like this one", "imaginary_mode_cm-1": "1409i", "enthalpy_over_the_free_reactants_at_298_K_kJ_mol": {"ωB97M-V": 117.4, "PW6B95-D3(BJ)": 109.8, "PBE0-D3(BJ)": 97.0, "r²SCAN-D4": 89.7, "range": "27.7 kJ/mol, 27% of their mean size", "signs": "agree"}, "of_which_zero_point_kJ_mol": -8.8, "entropy_at_298_K_J_mol_K": -186.4, "parting": ["Co–C 2.27 Å, order 0.45; summed over that group's 3 donor atoms, 0.67", "H–N 1.37 Å, order 0.36"], "forming": ["Co–N 1.96 Å, order 0.65", "H–C 1.33 Å, order 0.62"], "charge_on_the_first_reactants_atoms_e": -0.06, "structure_Å": "Co 0.00 0.00 0.00; C -0.02 0.77 2.14; H 1.03 0.90 2.42; H -0.59 1.70 2.07; C -0.68 -0.39 2.55; H -0.06 -1.27 2.77; C -2.10 -0.54 2.56; H -2.49 -1.48 2.96; H -2.66 0.34 2.88; C -0.02 -1.68 -0.62; O -0.06 -2.73 -1.07; C 0.25 1.46 -1.04; O 0.52 2.32 -1.74; C 1.74 -0.11 0.37; O 2.85 -0.19 0.61; C -2.67 2.29 0.15; H -3.41 3.04 -0.20; H -1.67 2.69 -0.06; H -2.78 2.18 1.24; C -2.91 0.95 -0.56; C -2.82 1.11 -2.08; H -2.98 0.14 -2.58; H -1.85 1.50 -2.40; H -3.60 1.80 -2.45; C -4.33 0.46 -0.20; H -5.09 1.17 -0.55; H -4.44 0.33 0.88; H -4.53 -0.52 -0.68; N -1.96 -0.07 -0.06; H -2.25 -0.93 -0.52; H -2.22 -0.40 1.24"}]}, {"whole_spin": "triplet", "tries": 368, "path": "The lowest found. A lower one may exist.", "stages": [{"saddle_between": "the reactants' complex and the products' complex, by descents on the potential, whose saddle is like this one", "imaginary_mode_cm-1": "1552i", "enthalpy_over_the_free_reactants_at_298_K_kJ_mol": {"ωB97M-V": 130.8, "PW6B95-D3(BJ)": 127.4, "PBE0-D3(BJ)": 123.8, "r²SCAN-D4": 163.0, "range": "39.2 kJ/mol, 29% of their mean size", "signs": "agree"}, "of_which_zero_point_kJ_mol": -20.8, "entropy_at_298_K_J_mol_K": -145.1, "parting": ["Co–C 2.77 Å, order 0.25; summed over that group's 3 donor atoms, 0.36", "H–N 1.31 Å, order 0.41"], "forming": ["Co–N 2.01 Å, order 0.56", "H–C 1.41 Å, order 0.61"], "charge_on_the_first_reactants_atoms_e": -0.01, "spin_on_them": 1.9, "structure_Å": "Co 0.00 0.00 0.00; C -0.99 2.13 -2.77; H -1.68 2.90 -2.39; H -0.52 2.40 -3.72; C -1.45 0.78 -2.65; H -1.02 0.05 -3.37; C -2.21 0.25 -1.64; H -2.53 -0.80 -1.68; H -2.76 0.91 -0.96; C 0.37 -1.36 -1.29; O 0.54 -2.13 -2.11; C -1.47 -0.82 0.91; O -2.37 -1.29 1.41; C 1.46 -0.43 1.21; O 2.39 -0.65 1.82; C 1.41 2.87 1.51; H 2.45 2.72 1.18; H 1.13 2.02 2.16; H 1.38 3.78 2.13; C 0.46 2.98 0.31; C 0.78 4.27 -0.46; H 0.12 4.37 -1.33; H 0.66 5.16 0.18; H 1.82 4.26 -0.82; C -0.99 3.01 0.81; H -1.69 3.08 -0.04; H -1.16 3.87 1.47; H -1.22 2.09 1.37; N 0.61 1.82 -0.60; H 1.57 1.81 -0.94; H -0.07 2.04 -1.69"}]}], "rates": {"whole_spin": "triplet", "°C": [100, 200, 300, 400], "log10_rate_constant_cm3_per_molecule_and_s": {"ωB97M-V": [-31.6, -28.0, -25.6, -23.8], "PW6B95-D3(BJ)": [-31.1, -27.6, -25.3, -23.5], "PBE0-D3(BJ)": [-30.6, -27.3, -24.9, -23.3], "r²SCAN-D4": [-36.1, -31.6, -28.5, -26.3], "range": [5.5, 4.3, 3.6, 3.0]}, "ωB97M-V_log10_chance_per_collision": [-22.1, -18.6, -16.2, -14.4], "ωB97M-V_limited_at_300_°C_by": "a saddle", "ωB97M-V_tunnelling_factor_at_the_highest_saddle": [7.3, 3.0, 2.0, 1.7]}, "doubts": ["Some of these results are doubtful; see the notes after them."], "notes_on_the_results": {"doubts": ["Co((CH3)3CNH)(CO)3 is lower as a singlet in r²SCAN-D4 (16 kJ/mol), but every method's values are for the triplet.", "The rate is the triplet path's, which the reactants in their lowest spins can reach only by a change of spin. That crossing wasn't calculated, and can make it far slower."]}, "run_times": ["search over shapes, conformers and spins, with the learned potential OrbMol-v2, 4 runs (9 to 22 atoms): 29 to 196 s each on 4 vCPUs (AMD EPYC).", "ωB97X-D3(BJ) relaxations and vibrations, and single points in four functionals, in PySCF (15 atoms): 2,497 s on 8 vCPUs (AMD EPYC).", "ωB97X-D3(BJ) relaxations and vibrations, and single points in four functionals, in PySCF, 2 runs (9 to 16 atoms): 117 to 340 s each on 4 vCPUs (AMD EPYC).", "ωB97X-D3(BJ) relaxations and vibrations, and single points in four functionals, in PySCF (22 atoms): 4,360 s on 16 vCPUs (AMD EPYC).", "search for a reaction's path, with the learned potential OrbMol-v2, 6 runs (31 atoms): 1,442 to 2,749 s each on 16 vCPUs (AMD EPYC, Intel Xeon).", "ωB97X-D3(BJ) saddle search and vibrations, and single points in four functionals, in PySCF, 2 runs (31 atoms): 4,696 to 11,208 s each on 16 vCPUs (AMD EPYC, Intel Xeon).", "ωB97X-D3(BJ) relaxation of a complex, its vibrations, and single points in four functionals, in PySCF (31 atoms): 5,486 s on 16 vCPUs (Intel Xeon).", "ωB97X-V relaxation of a complex, its vibrations, and single points in four functionals, in PySCF (31 atoms): 7,932 s on 32 vCPUs (Intel Xeon)."]}